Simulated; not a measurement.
{"formula": "Fr2K5O2Br3", "space_group": "I4/mmm", "property": "effective masses", "method": {"name": "r²SCAN+rVV10 without spin–orbit coupling or phonons, as the bare bands' conductivity masses, averaged over each edge's carriers at 300 K", "program": "The DFT code and BoltzTraP2 26.3.1", "known_error": "In our tests against HSE06 with spin–orbit coupling, r²SCAN's mean masses were 8% off for the electrons of 12 semiconductors and 13% off for the holes of nine, which were mostly too light."}, "notes": ["A carrier's mass is the harmonic mean over directions.", "The distance to the next band is the least at one k-point, among the states within 0.1 eV of the edge.", "Spin–orbit coupling on its heavy atoms can change the masses markedly.", "The remaining notes are on the crystal's structure and ground state.", "Nearly all the compounds of Fr from which the hull is built are copies of like elements' compounds, so a missing competing phase is likelier than usual.", "The gap in r²SCAN+rVV10 is typically 20 to 30% too narrow, by our tests."], "structure": {"cell": {"a": 5.224, "c": 28.087}, "sites": [["Fr", "4e", 0, 0, 0.1912], ["K", "2a", 0, 0, 0], ["K", "8g", 0, 0.5, 0.0896], ["O", "4e", 0, 0, 0.0923], ["Br", "2b", 0, 0, 0.5], ["Br", "4e", 0, 0, 0.3323]], "relaxed_in": "r²SCAN+rVV10", "starting_structure": "a guess, made by putting other elements into another crystal's structure, with its cell estimated from like compounds, by learned potentials and a fit to DFT's volumes"}, "values": {"electron_mass_mₑ": 0.37, "electron_masses_by_direction_mₑ": {"in the ab plane": 0.36, "along c": 0.4}, "electron_density_of_states_mass_mₑ": 0.36, "effective_density_of_conduction_states_at_300_K_per_cm3": 5.5e+18, "conduction_bottom_at": "Γ", "distance_to_the_next_conduction_band_eV": 0.7, "hole_mass_mₑ": 2.4, "hole_masses_by_direction_mₑ": {"in the ab plane": 1.8, "along c": 9.7}, "hole_density_of_states_mass_mₑ": 6.0, "effective_density_of_valence_states_at_300_K_per_cm3": 3.7e+20, "valence_top_at": "Γ", "distance_to_the_next_valence_band_eV": 0.0}, "ground_state": {"method": "r²SCAN+rVV10", "program": "dft", "energy_above_hull_meV_per_atom": 0, "magnetic_order": "none"}, "notes_on_the_results": {"notes": ["Two bands meet at the valence top, to within 5 meV."]}, "run_times": {"this_property": ["r²SCAN+rVV10 single point with band energies, 2 runs (12 atoms, 25 k-points): 25 s (bands at 21 k-points) and 26 s (bands at 1 k-point) on 4 vCPUs (Intel Xeon).", "r²SCAN+rVV10 single point with band energies, 5 runs (12 atoms, 25 k-points): from 16 s (bands at 88 k-points) to 44 s (bands at 320 k-points) on 16 vCPUs (Intel Xeon), summing to 2.7 min.", "BoltzTraP2, band interpolation and Boltzmann transport (12 atoms, 7 bands, 410 irreducible k-points): 11 s on 4 vCPUs (AMD EPYC).", "Together these used 48 vCPU-minutes."]}}